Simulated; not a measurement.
{"title": "Ordered monolayers of R–SH (R = phenyl) on bare Cu(100)", "method": "Plane-wave PAW DFT in VASP 6.6.1, at 0 K with no vibrations. rev-vdW-DF2 relaxed the structures, and r²SCAN+rVV10, optB88-vdW and BEEF-vdW are single points on those. The three vdW-DFs use VASP's recommended PAW datasets at 500 eV, and r²SCAN+rVV10 harder ones at 600 eV. The single points have real-space projectors, a dipole correction and on a metal a finer mesh of k-points than the relaxations. Smearing is Gaussian, of 0.15 eV on a metal and otherwise 0.03, and energies are extrapolated to none. At each density, rigid molecules with extended chains were packed from random starts, the learned potential PET-MAD-S with D3 relaxed and varied the best of those, and DFT relaxed the lowest few. The free molecule is the lowest of up to four conformers, with its chain extended.", "known_errors": "This kind of calculation missed our marks against measured monolayers, each of which was compared at its measured density, or else at the one with the lowest energy per molecule. For 33 layers the change of work function was off by 0.5 to 0.6 eV (69 to 87%, by the functional), mostly too negative, which is about as poor as guessing one value. Only 8 of those were measured from a clean face, and there rev-vdW-DF2 was off by 0.4 eV (56%). The tilts of 22 were off by 23° (109%), mostly too large. The thicknesses of 13 were off by 18%, and the densities of 18 by 19%, both mostly too small. The energies are unchecked. A second, harder search of 55 random layers found a packing over 0.1 eV lower for 3 of them, by up to 0.3 eV (16%). It moved their changes of work function, which depend strongly on the packing, by about 0.14 eV (12%) on average, and by up to 1.6 eV. Finer k-points moved 16 layers' energies by at most 0.02 eV (0.3% on average). The layer is a perfect crystal with at most three molecules in its cell, on a flat face. So small a cell can space the heads unevenly, which overstates a layer's crowding. A real layer has disordered chains, domains and pinholes, and may rebuild the face, as thiolates do on Cu, Ag and Au by binding adatoms. The search started from the stated form of the head, with acidic protons free to move, so another form may be lower. No barrier to forming the layer, or to its falling apart, was calculated. The energies leave out the entropy that a gas loses on binding, and any solvent, so they don't by themselves say which density forms. ", "face": {"name": "bare Cu(100)", "made": "The slab was cut from the bulk crystal, with 4 atomic layers. The lowest 2 are held at the bulk's places. It keeps the lattice constants of r²SCAN+rVV10, and was relaxed again in each layer's own cell."}, "molecule": {"formula": "C₆H₆S", "smiles": "Sc1ccccc1", "R": "phenyl"}, "equation": "R–SH → RS* + ½ H₂", "notation": "* marks what is on the face, and a negative energy is downhill from the clean face and the gas. A tilt is from the face's normal, and the thickness runs from the clean face's highest atom to each molecule's highest, both other than H, and is averaged over the cell's molecules. The change of work function is that of the vacuum level over the face, against that under the slab.", "layers": [{"molecules_per_nm²": 5.26, "area_per_molecule_Å²": 19.0, "molecules_in_the_cell": 2, "k_points": "8×6", "energy_of_the_equation_per_molecule_eV": {"rev-vdW-DF2": -1.69, "r²SCAN+rVV10": -2.03, "optB88-vdW": -1.77, "BEEF-vdW": -1.09}, "energy_per_area_in_rev-vdW-DF2_eV_per_nm²": -8.9, "change_of_work_function_eV": {"rev-vdW-DF2": -1.61, "r²SCAN+rVV10": -1.66, "optB88-vdW": -1.58, "BEEF-vdW": -1.44}, "work_function_of_the_clean_slab_eV": {"rev-vdW-DF2": 4.81, "r²SCAN+rVV10": 4.66, "optB88-vdW": 4.83, "BEEF-vdW": 4.74}, "tilt_of_each_tail_degrees": [16, 15], "thickness_Å": 6.0, "each_molecule's_bonds_to_the_face_Å": ["S–Cu 2.27, S–Cu 2.31, S–Cu 2.38, S–Cu 2.44", "S–Cu 2.27, S–Cu 2.31, S–Cu 2.37, S–Cu 2.43"], "packings_relaxed_with_the_potential": 75}, {"molecules_per_nm²": 4.51, "area_per_molecule_Å²": 22.2, "molecules_in_the_cell": 2, "k_points": "5×7", "energy_of_the_equation_per_molecule_eV": {"rev-vdW-DF2": -1.75, "r²SCAN+rVV10": -2.07, "optB88-vdW": -1.83, "BEEF-vdW": -1.28}, "energy_per_area_in_rev-vdW-DF2_eV_per_nm²": -7.9, "change_of_work_function_eV": {"rev-vdW-DF2": -1.52, "r²SCAN+rVV10": -1.57, "optB88-vdW": -1.48, "BEEF-vdW": -1.35}, "work_function_of_the_clean_slab_eV": {"rev-vdW-DF2": 4.81, "r²SCAN+rVV10": 4.65, "optB88-vdW": 4.83, "BEEF-vdW": 4.73}, "tilt_of_each_tail_degrees": [17, 14], "thickness_Å": 5.9, "each_molecule's_bonds_to_the_face_Å": ["S–Cu 2.27, S–Cu 2.34, S–Cu 2.36, S–Cu 2.44", "S–Cu 2.31, S–Cu 2.32, S–Cu 2.36, S–Cu 2.38"], "packings_relaxed_with_the_potential": 56, "DFT's_other_packings_above_it_eV_per_molecule": [0.04, 0.06]}, {"molecules_per_nm²": 3.94, "area_per_molecule_Å²": 25.4, "molecules_in_the_cell": 2, "k_points": "6×6", "energy_of_the_equation_per_molecule_eV": {"rev-vdW-DF2": -1.78, "r²SCAN+rVV10": -2.07, "optB88-vdW": -1.85, "BEEF-vdW": -1.38}, "energy_per_area_in_rev-vdW-DF2_eV_per_nm²": -7.0, "change_of_work_function_eV": {"rev-vdW-DF2": -1.46, "r²SCAN+rVV10": -1.5, "optB88-vdW": -1.39, "BEEF-vdW": -1.29}, "work_function_of_the_clean_slab_eV": {"rev-vdW-DF2": 4.82, "r²SCAN+rVV10": 4.67, "optB88-vdW": 4.84, "BEEF-vdW": 4.75}, "tilt_of_each_tail_degrees": [11, 11], "thickness_Å": 6.0, "each_molecule's_bonds_to_the_face_Å": ["S–Cu 2.32, S–Cu 2.33, S–Cu 2.34, S–Cu 2.38", "S–Cu 2.32, S–Cu 2.34, S–Cu 2.34, S–Cu 2.38"], "packings_relaxed_with_the_potential": 73, "DFT's_other_packings_above_it_eV_per_molecule": [0.04, 0.05]}], "between_the_densities": {"molecules_per_nm²_with_the_lowest_energy_per_molecule": {"rev-vdW-DF2": 3.94, "r²SCAN+rVV10": 3.94, "optB88-vdW": 3.94, "BEEF-vdW": 3.94}, "one_density_is_within_0.05_eV_of_the_lowest_in_every_method": true, "energy_of_each_added_molecule_eV": {"from 3.94 to 4.51 per nm²": {"rev-vdW-DF2": -1.5, "r²SCAN+rVV10": -2.1, "optB88-vdW": -1.7, "BEEF-vdW": -0.6}, "from 4.51 to 5.26 per nm²": {"rev-vdW-DF2": -1.3, "r²SCAN+rVV10": -1.8, "optB88-vdW": -1.4, "BEEF-vdW": 0.1}}, "note": "An added molecule's energy is a small difference between two layers, which magnifies their errors several times."}, "structure_of_one_layer": {"molecules_per_nm²": 4.51, "cell_Å": [[-7.552, 2.518, 0.0], [-2.518, -5.035, 0.0], [0.0, 0.0, 30.0]], "atoms_Å": ["Cu -6.29 -1.26 1.00 held", "Cu -5.04 0.00 2.78 held", "Cu -3.78 1.27 4.60", "Cu -5.01 -2.49 6.47", "Cu -6.29 1.26 1.00 held", "Cu -7.55 -2.52 2.78 held", "Cu -6.30 -1.25 4.68", "Cu -5.05 -0.03 6.48", "Cu -3.78 -1.26 1.00 held", "Cu -2.52 0.00 2.78 held", "Cu -3.78 -3.78 4.63", "Cu -2.56 -2.48 6.43", "Cu -3.78 1.26 1.00 held", "Cu -5.04 -2.52 2.78 held", "Cu -3.79 -1.27 4.64", "Cu -2.48 -0.05 6.45", "Cu -1.26 -1.26 1.00 held", "Cu 0.00 0.00 2.78 held", "Cu -8.80 -1.28 4.60", "Cu -7.55 0.03 6.50", "Cu -3.78 -3.78 1.00 held", "Cu -2.52 -2.52 2.78 held", "Cu -1.25 -1.25 4.64", "Cu -0.02 -0.02 6.48", "Cu -8.81 -1.26 1.00 held", "Cu -7.55 0.00 2.78 held", "Cu -6.30 1.26 4.67", "Cu -7.54 -2.52 6.54", "S -8.94 -1.13 7.98", "C -9.23 -0.69 9.69", "C -9.38 -1.71 10.64", "C -9.63 -1.38 11.97", "C -9.73 -0.04 12.36", "C -9.58 0.97 11.40", "C -9.33 0.65 10.07", "H -9.31 -2.76 10.34", "H -9.75 -2.17 12.71", "H -9.93 0.23 13.40", "H -9.66 2.02 11.69", "H -9.22 1.44 9.31", "S -6.25 -3.88 7.97", "C -6.63 -4.03 9.70", "C -5.87 -3.33 10.65", "C -6.21 -3.42 12.00", "C -7.29 -4.21 12.41", "C -8.04 -4.91 11.46", "C -7.71 -4.83 10.11", "H -5.02 -2.72 10.33", "H -5.62 -2.87 12.74", "H -7.55 -4.27 13.47", "H -8.90 -5.52 11.77", "H -8.30 -5.36 9.35"]}, "run_times": ["rev-vdW-DF2 relaxation of a molecule in VASP, with the learned potential PET-MAD-S choosing the steps (13 atoms): 258 s on 32 vCPUs (AMD EPYC).", "single points of a molecule in VASP, in rev-vdW-DF2, optB88-vdW, BEEF-vdW (13 atoms): 193 s on 32 vCPUs (AMD EPYC).", "single points of a molecule in VASP, in r²SCAN+rVV10 (13 atoms): 223 s on 32 vCPUs (AMD EPYC).", "rev-vdW-DF2 relaxation of a molecule in VASP, with the learned potential PET-MAD-S choosing the steps (2 atoms): 160 s on 8 vCPUs (AMD EPYC).", "single points of a molecule in VASP, in rev-vdW-DF2, optB88-vdW, BEEF-vdW (2 atoms): 206 s on 8 vCPUs (AMD EPYC).", "single points of a molecule in VASP, in r²SCAN+rVV10 (2 atoms): 183 s on 8 vCPUs (AMD EPYC).", "search over packings with the learned potential PET-MAD-S and D3, 3 runs (48 to 56 atoms): 171 to 381 s each on 32 vCPUs (AMD EPYC, Intel Xeon).", "rev-vdW-DF2 relaxation in VASP, with the learned potential PET-MAD-S choosing the steps, 13 runs (24 to 48 atoms): 678 to 3,230 s each on 16 vCPUs (AMD EPYC, Intel Xeon).", "single points in VASP, in rev-vdW-DF2, optB88-vdW, BEEF-vdW, 6 runs (24 to 48 atoms): 1,375 to 3,294 s each on 16 vCPUs (AMD EPYC).", "single points in VASP, in r²SCAN+rVV10, 6 runs (24 to 56 atoms): 797 to 2,054 s each on 32 vCPUs (AMD EPYC, Intel Xeon).", "single points in VASP, in rev-vdW-DF2, with spin (48 atoms): 1,028 s on 16 vCPUs (AMD EPYC).", "rev-vdW-DF2 relaxation in VASP, with the learned potential PET-MAD-S choosing the steps, 6 runs (52 to 56 atoms): 1,259 to 4,657 s each on 32 vCPUs (AMD EPYC, Intel Xeon).", "single points in VASP, in rev-vdW-DF2, optB88-vdW, BEEF-vdW, 4 runs (52 to 56 atoms): 1,522 to 3,500 s each on 32 vCPUs (AMD EPYC, Intel Xeon).", "single points in VASP, in rev-vdW-DF2, with spin, 2 runs (52 to 56 atoms): 498 to 1,551 s each on 32 vCPUs (AMD EPYC, Intel Xeon)."]}